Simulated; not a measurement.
{"title": "The binding of Ti–C pairs in NiAl", "host": {"structure": "CsCl type", "space_group": "Pm-3m (221)", "sites_in_the_supercell": 108, "its_shortest_side_Å": 12.1}, "method": "Plane-wave PAW DFT in VASP 6.6.1, at 0 K and with no zero-point energy, in one periodic supercell of the ideal crystal. The learned potential PET-MAD proposed starts, and r²SCAN relaxed them. PBEsol and RPBE are single points on those structures, scaled to each one's own volume, and might themselves prefer others. All three share r²SCAN's corrections for a denser k-mesh and for elastic images. Relaxations were at a fixed lattice, at 420 eV on a 2×2×2 Γ-centred mesh. The pairs' began shaken, and any symmetry that they nearly ended with was then made exact. The guests' values are from final single points at 500 eV, on a 4×4×4 Γ-centred mesh, with Gaussian smearing of 0.2 eV extrapolated to none. The denser mesh is 6×6×6 Γ-centred, with r²SCAN's density held, so VASP warns of its stress and forces, which aren't used. The potential relaxed 18 placings of the pair, and r²SCAN 2 of those: the nearest few, and the potential's lowest. So a lower form, or a bound one further apart, can have been missed. Sites are compared without the correction for images, with each of the host's elements equally far under its pure form, and another composition can favour another site. Alone, Ti was first relaxed without spin, and then given a starting moment in the final point. No lone moment over 0.15 μB lasted, and the pairs ran without spin. A run with spin began with a few cycles of PBEsol+U, which aren't meant to converge, so that its moments started full. No value has a U.", "definitions": "A binding energy is the total energy of the two lone guests' cells, less that of the pair's cell and the perfect one, so it's positive where they attract. It's corrected for each cell's elastic energy with its periodic images, by point dipoles in an anisotropic continuum, from r²SCAN's stresses and stiffness in all three methods. Each guest is on the site that r²SCAN found lowest for it alone, of those listed as tried, and may shift in a pair. Only the lowest place of each sort is given, and another, such as a second kind of void, can lie within 0.03 eV. The host lacks only the atoms that the guests replace. No further vacancy, antisite or third guest takes part, and nothing precipitates, though any of those may lie far lower. Spins are collinear, with no spin–orbit coupling. A relaxation volume is that by which the free crystal would swell, and a moment is that in the atom's own sphere. A guest's neighbours are the host's atoms up to 0.35 Å beyond its nearest. A lone guest's offset of under 0.1 Å from its site may only be left from a shaken start.", "lab_check": "Pairs in compounds haven't been checked against measurements.", "known_errors": "The cell's size is probably the largest error. Going from 108 to 256 atoms moved r²SCAN's binding energy of the closest pair by 0.004 eV (2%) for Al–Al in Cu and 0.005 (10%) for Cu–Cu in Al, but by 0.08 (48%) for Ti–O in Al, whose greatest fell by 0.06 (60%). So one of under about 0.1 eV may be the cell's, even where the methods agree. Relaxing at the coarser settings can leave 0.02 eV, which is 20% of a weak binding of 0.1 eV. In five cases, denser meshes moved r²SCAN's by up to 0.024 eV (at most 14% of a case's largest), and the other two methods', with the shared correction, by up to 0.04 (at most 42%). In two, a higher cutoff with harder datasets moved them by up to 0.008 eV (5%). Those tests moved a lone guest's relaxation volume by up to 1.3 Å³ (20%). A harder search with the same potential, from another seed, found no lower pair in 6 of 6 cases. All these tests were in Al or Cu, but for one of the self-consistent mesh in Mo. Halving the smearing moves a binding energy by 0.005 eV on average (5% of a weak one), and by up to 0.025. No second code has repeated these values.", "host's_volume_per_atom_Å³": {"r²SCAN": 11.72, "PBEsol": 11.73, "RPBE": 12.4}, "lone_guests_in_r²SCAN": {"Ti": {"site": "in place of Al", "other_sites_tried_eV_above_it": {"in place of Ni": 1.49}, "neighbours_Å": "4 Ni at 2.48, 4 Ni at 2.49", "off_its_site_Å": 0.0, "Bader_charge": 1.38, "moment_μB": 0.0, "relaxation_volume_Å³": 3.5, "principal_elastic_dipoles_eV": [3.9, 3.9, 3.9]}, "C": {"site": "off-centre in a vacancy of Ni", "other_sites_tried_eV_above_it": {"started in a vacancy of Al, but a host atom then left its own site": 0.35, "between the sites": 0.04}, "neighbours_Å": "1 Ni at 1.94, 4 Al at 2.00", "off_its_site_Å": 1.14, "Bader_charge": -2.41, "relaxation_volume_Å³": 2.4, "principal_elastic_dipoles_eV": [2.2, 2.2, 3.6]}}, "pairs": [{"distance_Å": 1.96, "binding_energy_eV": {"r²SCAN": 0.895, "PBEsol": 0.852, "RPBE": 0.832}, "of_which_the_corrections_eV": {"for_images": 0.006, "to_the_densest_mesh": -0.024}, "r²SCAN": {"their_sites'_distance_Å": 2.48, "shared_neighbours": 3, "change_in_relaxation_volume_Å³": -0.2, "host's_largest_move_Å": 0.26, "Ti": {"neighbours_Å": "2 Ni at 2.53, 3 Ni at 2.54, 1 Ni at 2.60, 1 Ni at 2.63, 2 Al at 2.79, 1 Al at 2.83", "off_its_site_Å": 0.12, "Bader_charge": 1.45}, "C": {"neighbours_Å": "1 Ni at 1.94, 1 Al at 1.99, 2 Al at 2.01", "off_its_site_Å": 1.18, "Bader_charge": -2.2}}}, {"distance_Å": 4.54, "binding_energy_eV": {"r²SCAN": 0.036, "PBEsol": 0.035, "RPBE": 0.031}, "of_which_the_corrections_eV": {"for_images": 0.005, "to_the_densest_mesh": -0.016}, "r²SCAN": {"their_sites'_distance_Å": 4.75, "shared_neighbours": 0, "change_in_relaxation_volume_Å³": 0.1, "host's_largest_move_Å": 0.22, "Ti": {"neighbours_Å": "1 Ni at 2.46, 1 Ni at 2.48, 6 Ni at 2.49", "off_its_site_Å": 0.01, "Bader_charge": 1.38}, "C": {"neighbours_Å": "1 Ni at 1.95, 4 Al at 2.00", "off_its_site_Å": 1.14, "Bader_charge": -2.42}}}], "greatest_binding_energy_of_these_eV": {"r²SCAN": 0.895, "PBEsol": 0.852, "RPBE": 0.832}, "the_methods'_agreement": {"the_closest_form": "attracts in r²SCAN, PBEsol and RPBE", "each_method's_lowest_form": "attracts in r²SCAN, PBEsol and RPBE", "methods_that_prefer_another_form_than_r²SCAN's_by_over_0.02_eV": "none"}, "pairing_constant": {"about": "The number of pairs over the product of the lone guests' numbers, all three counted per host atom, in a dilute solution at equilibrium. It's summed over the listed forms that bind, each by its number of orientations, and has no vibrational or magnetic entropy, so it's good only to an order of magnitude at best. It's less sure where a lone guest rattles on its site, as F does in Cu, whose 24 orientations could as well count as one. The guests may not move fast enough to reach it.", "log10_at_100_°C": {"r²SCAN": 13.0, "PBEsol": 12.4, "RPBE": 12.1}, "log10_at_400_°C": {"r²SCAN": 7.6, "PBEsol": 7.3, "RPBE": 7.1}}, "atoms_near_r²SCAN's_lowest_pair_Å": "Ti 0.00 0.00 0.00; C -1.38 -0.19 -1.38; Ni -1.39 1.75 -1.39; Al -2.78 0.02 -2.78; Al -2.79 0.03 0.04; Al 0.04 0.03 -2.79; Ni -1.35 -1.42 1.60; Ni 1.60 -1.42 -1.35; Ni 1.50 -1.40 1.50; Ni -1.36 1.50 1.53; Ni 1.53 1.50 -1.36; Ni 1.51 1.49 1.51; Al 0.07 -2.82 0.07; Al 0.09 2.93 0.09; Al 0.08 0.06 2.94; Al 2.94 0.06 0.08; Ni -4.33 -1.41 -1.35; Ni -1.35 -1.41 -4.33; Al -2.77 -2.79 -2.77; Al 0.05 -2.79 -2.76; Al -2.76 -2.79 0.05; Ni -4.25 1.51 -1.36; Ni -1.36 1.51 -4.25", "doubts": ["Some of these results are doubtful; see the notes after them."], "notes_on_the_results": {"doubts": ["For the lone C, a position between the sites lies only 0.04 eV higher, so it may be the real one.", "Alone, C is in effect an interstitial bound to a vacancy, so part of a binding may be to the vacancy."]}, "run_times": ["a reference's energy against its size, by r²SCAN in VASP, 3 runs (2 to 4 atoms): 86 to 297 s each on 32 vCPUs (AMD EPYC).", "a reference's energy against its size, by PBEsol in VASP (2 atoms): 44 s on 32 vCPUs (AMD EPYC).", "a reference's energy against its size, by RPBE in VASP (2 atoms): 51 s on 32 vCPUs (AMD EPYC).", "a relaxation by r²SCAN at the quick settings, in VASP, 13 runs (108 to 109 atoms): 941 to 6,572 s each on 32 vCPUs (AMD EPYC, Intel Xeon).", "the strained host, for its stiffness, by r²SCAN in VASP, 6 runs (2 atoms): 2,172 to 2,793 s each on 32 vCPUs (AMD EPYC, Intel Xeon).", "tests of the perfect cell for a distortion and a moment, by r²SCAN in VASP (108 atoms): 7,415 s on 32 vCPUs (AMD EPYC).", "a single point by r²SCAN at the final settings, and on a denser mesh with its density held, in VASP, 9 runs (108 to 109 atoms): 1,847 to 13,690 s each on 32 vCPUs (AMD EPYC, Intel Xeon).", "a search with the learned potential PET-MAD, 9 runs: 28 to 121 s each on 8 vCPUs (AMD EPYC, Intel Xeon).", "a single point by PBEsol at the final settings, in VASP, 5 runs (108 atoms): 435 to 4,460 s each on 32 vCPUs (AMD EPYC).", "a single point by RPBE at the final settings, in VASP, 5 runs (108 atoms): 656 to 4,148 s each on 32 vCPUs (AMD EPYC, Intel Xeon)."]}